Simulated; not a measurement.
{"material": "Pm-3m SrTl(110) on P4/nmm BiOBr(001)", "family": "metals on semiconductors and insulators", "design": {"substrate": "BiOBr", "film": "SrTl", "fit": 1}, "method": "One abrupt interface between two stoichiometric slabs in vacuum, at 0 K, with the film strained to the substrate. Indices are on the axes of each space group's standard setting. Each crystal was relaxed beforehand in r²SCAN+rVV10 in VASP. The learned potential PET-MAD ranked its faces and endings, and with D3 chose the arrangement, and but for magnetic metals and some other magnets set the film's thinning and inner displacements and each slab's far face, which DFT holds as they are. r²SCAN+rVV10 in our DFT code (PAW, 480 eV, dipole correction) relaxed up to 6 Å on each side of the interface, and the same atoms of each slab alone, for up to three pairs of endings. The values are those of the pair with the highest work of separation less the cost of its two cuts, which is the potential's less what the bare slabs gain in DFT. Band edges are those of the unstrained bulk crystals in HSE06, plus any spin–orbit shift, lined up by the atoms' potentials in each slab's middle, and followed to the interface along any field there. The spin–orbit shifts of BiOBr are HSE06's own, on that build. They're how far the whole zone's edges move, against the mean potential, when the coupling is turned on.", "check_against_measurements": {"summary": "The barriers were compared with published measurements on 249 pairs, whatever face was measured and with a pair's two barriers related by its measured gap, and were 0.45 eV off for electrons and 0.53 for holes (root mean square), with the largest misses on wide gaps. Their differences between two substrates under one metal beat predicting none, though for electrons only narrowly without the gaps of over 5 eV, but those between two metals on one substrate didn't: they were 0.44 eV off against 0.38, though 70% of those measured at 0.2 eV or more had the right sign. The works were compared with those of 62 pairs, mostly from liquid drops on ceramics or glass and then raised by 28% (the median by which the solid metals' calculated surface energies exceed their liquids' measured surface tensions), and were 0.76 J/m² too high on average, most of all on nitrides, SiC and diamond, and their differences were worse than predicting none (1.04 against 0.54 J/m²). The dipole is unchecked. Where two metals' barriers were calculated to differ by 0.65 eV or more, the measured difference was typically a third of that, so a ranking of metals is the calculation's, and may not hold in real contacts. The 25 electron barriers that were calculated at 0.6 eV or less, with 1.5 eV or more for holes, were 0.5 eV too low on average. About a fifth of the library was added after this comparison: most of its magnets, ordered alloys and semimetals, every crystal of over 24 atoms, and those with Pr, Nd or a noble gas. Eleven electron barriers with those metals, seven of them Cr's, were then 0.77 eV off, or 0.43 without Cr on BN, which was 2.2 eV too low. Three more were stopped unfinished.", "properties": {"electron barrier": {"bar": "missed, with an error in a change of substrate of 0.63 eV, against a bar of 0.40 and 1.31 for predicting no change", "least_change_taken_as_resolved": "0.65 eV"}, "hole barrier": {"bar": "missed, with an error in a change of substrate of 0.80 eV, against a bar of 0.40 and 1.71 for predicting no change", "least_change_taken_as_resolved": "0.8 eV"}}, "failed": {"a barrier's change between two metals on one substrate": "an error of 0.44 eV, against a bar of 0.40 and 0.38 for predicting no change", "work of separation": "an error in a change of 1.04 J/m², against a bar of 0.45 and 0.54 for predicting no change"}}, "known_limit": "Against measurements of liquid metals on crystals with a gap, this method's works of separation did worse than predicting no change. They are those of ideal, clean faces, and can be many times the measured ones, above all on diamond, SiC and nitrides.", "warnings": ["Nothing tests how far the two crystals would react in time, or whether this interface could be grown. Other faces, endings or oxygen contents can give very different values."], "caution": "Some of these results are doubtful; see the notes after them.", "substrate": {"formula": "BiOBr", "space_group": "P4/nmm", "lattice_lengths_A": [3.926, 3.926, 8.146], "face": "(001)", "cells_in_the_ending": 1, "outer_planes_before_relaxing": "Br, Bi at 1.5 Å, O₂ at 2.8 Å", "on_the_relaxed_bare_face": "each element's outermost atom lies at a depth of 0.0 Å for Br, 1.6 Å for Bi and 2.8 Å for O", "hse06_gap_eV": 2.68, "r2scan_rvv10_gap_without_spin_orbit_coupling_eV": 2.52, "spin_orbit_coupling_included": true, "bare_ionisation_energy_eV": 7.82, "bare_electron_affinity_eV": 5.14}, "film": {"formula": "SrTl", "space_group": "Pm-3m", "lattice_lengths_A": [4.033, 4.033, 4.033], "face": "(110)", "cells_in_the_ending": 1, "outer_planes_before_relaxing": "SrTl, SrTl at 2.9 Å", "on_the_relaxed_bare_face": "each element's outermost atom lies at a depth of 0.0 Å for Sr and 0.1 Å for Tl", "note": "The lattice lengths are the unstrained crystal's, and the bare levels the strained film's.", "bare_work_function_eV": 3.22}, "fit": "2 cells of SrTl(110) on 3 of BiOBr(001), with [001] along [100], in 46.2 Å² and 74 atoms; the film is strained by +3.2% and −2.7% in the plane and +0.6% along its normal", "values": {"electron_barrier_eV": null, "hole_barrier_eV": null, "work_of_separation_J_per_m2": 0.57, "shortest_distance_across_A": 3.22, "interface_dipole_eV": null}, "standard_errors": {"electron_barrier_eV": null, "hole_barrier_eV": null, "interface_dipole_eV": null}, "definitions": {"electron_barrier_eV": "The substrate's conduction edge less the Fermi level.", "hole_barrier_eV": "The Fermi level less the substrate's valence edge.", "work_of_separation_J_per_m2": "The energy to part the interface into two relaxed slabs, with the film still strained.", "shortest_distance_across_A": "The shortest distance between an atom of the substrate and one of the film.", "interface_dipole_eV": "How far joining raises the film's levels against the substrate's, from where a common vacuum level puts them.", "standard_errors": "Rough allowances for tied endings, a field in a slab, charge in r²SCAN's bands or a semimetal's gap on the k-mesh. They aren't statistical, and leave out the method's own error."}, "search": ["the learned potential PET-MAD, with D3's dispersion, relaxed 32 placings, and has a work of separation of 0.83 J/m² for this one", "BiOBr ends, before relaxing and in one cell of its face, in Br, Bi at 1.5 Å, O₂ at 2.8 Å", "SrTl ends, before relaxing and in one cell of its face, in SrTl, SrTl at 2.9 Å"], "other_endings": [], "bonding": "shortest distance across 3.22 Å (Tl–Br, the film's atom first); contacts within 1.17 times their covalent radii and 0.7 Å of both atoms' shortest: Sr–Br 8.7 per nm² at 3.26–3.30 Å", "structure": {"cell_A": [[3.926, 0.0, 0.0], [0.0, 11.777, 0.0], [0.0, 0.0, 50.4]], "symbols": "Br Bi O O Bi Br Br Bi O O Bi Br Br Bi O O Bi Br Br Bi O O Bi Br Br Bi O O Bi Br Br Bi O O Bi Br Br Bi O O Bi Br Br Bi O O Bi Br Br Bi O O Bi Br Sr Tl Sr Tl Sr Tl Sr Tl Sr Tl Sr Tl Sr Tl Sr Tl Sr Tl Sr Tl", "substrate_atoms": 54, "positions_from_the_learned_potential_A": [[1.96, 0.0, 6.97], [3.92, 1.96, 8.57], [3.92, 0.0, 9.81], [1.96, 1.96, 9.81], [1.96, 0.0, 11.06], [0.0, 1.96, 12.6], [1.96, 0.0, 15.15], [0.0, 1.96, 16.7], [0.0, 0.0, 17.95], [1.96, 1.96, 17.95], [1.96, 0.0, 19.19], [0.0, 1.96, 20.74], [1.96, 0.0, 23.29], [0.0, 1.97, 24.74], [0.0, 0.0, 26.1], [1.97, 1.94, 26.06], [1.97, 0.0, 27.21], [0.01, 2.08, 29.15], [1.96, 3.93, 6.97], [3.92, 5.89, 8.57], [3.92, 3.93, 9.81], [1.96, 5.89, 9.81], [1.96, 3.93, 11.06], [0.0, 5.89, 12.6], [1.96, 3.93, 15.15], [0.0, 5.89, 16.7], [0.0, 3.93, 17.95], [1.96, 5.89, 17.95], [1.96, 3.93, 19.19], [0.0, 5.89, 20.74], [1.96, 3.93, 23.29], [0.0, 5.89, 24.67], [0.0, 3.92, 26.01], [1.96, 5.89, 25.98], [1.96, 3.98, 27.18], [0.0, 5.89, 28.83], [1.96, 7.86, 6.97], [3.92, 9.81, 8.57], [3.92, 7.85, 9.81], [1.96, 9.82, 9.81], [1.96, 7.85, 11.06], [0.0, 9.81, 12.6], [1.96, 7.85, 15.15], [0.0, 9.81, 16.7], [0.0, 7.85, 17.95], [1.96, 9.81, 17.95], [1.96, 7.85, 19.19], [0.0, 9.81, 20.74], [1.96, 7.85, 23.29], [0.0, 9.82, 24.74], [0.0, 7.86, 26.0], [1.96, 9.85, 26.06], [1.96, 7.81, 27.17], [0.01, 9.69, 29.12], [2.0, 8.65, 43.43], [0.04, 5.71, 43.34], [2.0, 5.7, 40.48], [0.04, 8.64, 40.59], [2.0, 8.64, 37.65], [0.04, 5.7, 37.65], [2.0, 5.66, 34.85], [0.04, 8.62, 34.54], [1.99, 8.89, 31.59], [0.04, 5.92, 32.15], [2.0, 2.76, 43.43], [0.04, 11.6, 43.34], [2.0, 11.59, 40.48], [0.04, 2.76, 40.59], [2.0, 2.75, 37.65], [0.04, 11.58, 37.65], [2.0, 11.55, 34.9], [0.04, 2.69, 34.56], [1.99, 2.9, 31.61], [0.05, 0.02, 32.23]], "relaxed_positions_A": [[1.96, 0.0, 6.97], [3.92, 1.96, 8.57], [3.92, 0.0, 9.81], [1.96, 1.96, 9.81], [1.96, 0.0, 11.06], [0.0, 1.96, 12.6], [1.96, 0.0, 15.15], [0.0, 1.96, 16.7], [0.0, 0.0, 17.95], [1.96, 1.96, 17.95], [1.96, 0.0, 19.19], [0.0, 1.96, 20.74], [1.96, 0.0, 23.29], [0.0, 1.96, 24.82], [0.0, -0.0, 26.15], [1.96, 1.93, 26.1], [1.97, -0.01, 27.28], [0.01, 2.09, 29.17], [1.96, 3.93, 6.97], [3.92, 5.89, 8.57], [3.92, 3.93, 9.81], [1.96, 5.89, 9.81], [1.96, 3.93, 11.06], [0.0, 5.89, 12.6], [1.96, 3.93, 15.15], [0.0, 5.89, 16.7], [0.0, 3.93, 17.95], [1.96, 5.89, 17.95], [1.96, 3.93, 19.19], [0.0, 5.89, 20.74], [1.96, 3.93, 23.29], [0.0, 5.88, 24.76], [0.0, 3.91, 26.04], [1.96, 5.88, 26.02], [1.96, 3.96, 27.23], [0.0, 5.89, 28.83], [1.96, 7.86, 6.97], [3.92, 9.81, 8.57], [3.92, 7.85, 9.81], [1.96, 9.82, 9.81], [1.96, 7.85, 11.06], [0.0, 9.81, 12.6], [1.96, 7.85, 15.15], [0.0, 9.81, 16.7], [0.0, 7.85, 17.95], [1.96, 9.81, 17.95], [1.96, 7.85, 19.19], [0.0, 9.81, 20.74], [1.96, 7.85, 23.29], [0.0, 9.82, 24.82], [0.0, 7.86, 26.03], [1.96, 9.85, 26.1], [1.96, 7.81, 27.23], [0.01, 9.66, 29.16], [1.99, 8.73, 43.35], [0.03, 5.79, 43.27], [1.99, 5.78, 40.41], [0.03, 8.72, 40.52], [1.99, 8.72, 37.58], [0.03, 5.77, 37.58], [1.99, 5.77, 34.76], [0.03, 8.74, 34.57], [1.99, 8.79, 31.66], [0.03, 5.8, 32.05], [1.99, 2.84, 43.35], [0.03, 11.68, 43.27], [1.99, 11.66, 40.41], [0.03, 2.83, 40.52], [1.99, 2.83, 37.58], [0.03, 11.66, 37.58], [1.99, 11.66, 34.79], [0.03, 2.81, 34.57], [1.99, 2.82, 31.68], [0.03, -0.08, 32.1]], "largest_force_eV_per_A": 0.026}, "notes_on_the_results": {"warnings": ["The Fermi level has reached r²SCAN's own conduction band, whose carriers hold it back, so the barriers are less sure. The edges are read just behind the relaxed atoms.", "The comparison with measurements had no search of the whole zone, and took every spin–orbit shift from r²SCAN, so it doesn't test how the edges of BiOBr are found here."], "why_null": "Values of electron_barrier_eV, hole_barrier_eV and interface_dipole_eV that aren't known to be sound are left out."}, "run_times": ["structure search with the learned potential PET-MAD and D3 (74 atoms): 92 s on 16 vCPUs (Intel Xeon).", "r²SCAN+rVV10 potentials and edges of a bulk crystal in our DFT code (6 atoms): 6 s on 16 vCPUs (AMD EPYC).", "HSE06 band edges of a bulk crystal in our DFT code (6 atoms): 8 s on 16 vCPUs (AMD EPYC).", "r²SCAN+rVV10 relaxation of a slab in our DFT code, 3 runs (20 to 74 atoms): 32 to 156 s each on 16 vCPUs (Intel Xeon).", "r²SCAN+rVV10 single point of a slab in our DFT code, 3 runs (20 to 74 atoms): 22 to 194 s each on 16 vCPUs (Intel Xeon).", "HSE06 band edges of BiOBr, at listed points and over the zone, in our DFT code (6 atoms): 13 s on 16 vCPUs (AMD EPYC).", "HSE06 band edges of BiOBr over the zone, without and with spin–orbit coupling, each started from r²SCAN, in our DFT code (6 atoms): 175 s on 16 vCPUs (Intel Xeon)."]}